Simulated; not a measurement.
{"reaction": "Pt(MeCp)(CH3)3 + SiH4 → Pt(SiH3)(CH3)3 + MeCpH", "what": "Silylation in the gas: the SiH3 of SiH4 takes the place of MeCp on Pt, and that leaves with its H.", "abbreviations": {"MeCpH": "1-methylcyclopentadiene, C6H8", "MeCp": "methylcyclopentadienyl, C6H7"}, "about": "One reaction of two uncharged molecules in the gas. The first is a precursor for atomic layer or chemical vapour deposition, a fragment of one or the product of its earlier exchanges, and the other a co-reactant, etchant, by-product or radical that it may meet. Such reactions run where doses overlap, and are only analogues of those on a surface. The reaction was listed by rule, so the same pair may react faster in another way, and its molecules may never have been made. Each is taken as a monomer, though some, such as BH3 and many of Al's, dimerise. Formulas show which atoms are joined, and no multiple bonds.", "method": {"program": "PySCF 2.15.1, in Gaussian basis sets with density fitting. Elements beyond Kr have scalar-relativistic core potentials, and lighter ones no relativity.", "search": "The learned potential OrbMol-v2 searched each molecule's shapes, conformers and spins. It sought the path from random guesses with the bonds half made, and by drawing the free molecules together, and followed each saddle down on both sides. Isomers of one complex are taken to interconvert freely.", "structures": "The lowest few forms of each molecule and the lowest path's saddles were relaxed in ωB97X-D3(BJ), in def2-TZVP with def2-SVP on C and H. So were that path's intermediates, and the reactants' complex and the deepest one where the potential binds them by over 34 kJ/mol, in one whole spin. That functional also gave the harmonic vibrations (by finite differences), the dipoles, the Mayer bond orders and the Hirshfeld charges, whose free atoms are spherical, spin-restricted Hartree–Fock ones.", "energies": "Single points on those structures in def2-TZVPD, with no counterpoise correction. ωB97M-V is the main method, and each molecule has the spin that is lowest in it. Open shells are unrestricted, and so is a singlet saddle, pair's complex or molecule with a partly filled d shell, where ωB97X-D3(BJ) finds that lower. Those states were tested for stability only in that functional, from which the others start. The d⁰ molecules of Cr, Ru and Os were tested too, unless a doubt says otherwise, but are taken as open shells only where all four functionals prefer that by 8 kJ/mol or more, since exact exchange favours it. Other singlet molecules are restricted and untested. r²SCAN has no exact exchange, and usually puts barriers too low. Spin–orbit coupling is left out, but for the levels of free O, OH and halogen atoms, which are from separate first-order PBE0 runs in our DFT code.", "thermal_terms": "Ideal gases at 1 bar, of rigid rotors with unscaled harmonic vibrations, each in one conformer. The entropy of modes under about 100 cm⁻¹ is damped by Grimme's formula. All the methods share these terms.", "rates": "Transition-state theory from the free reactants over each saddle, with Eckart's tunnelling. That is in series with their meeting, as hard spheres 5 Å across, and with the products' parting, by detailed balance with such a meeting (or for a single product, with its falling apart at kT/h). They're forward rates, in the limit of high pressure, with any complex in a steady state. An error of 10 kJ/mol changes one eightfold at 300 °C. The shared entropies' error can be tenfold too, and isn't in the spread."}, "known_errors": ["Against measurements on small molecules, ωB97M-V missed three of our five marks. Its reaction enthalpies are off by 7 kJ/mol on average (8%) in 27 cases with no transition metal, which passed, and by 20 (24%) in 14 with one, which missed. Its 16 rates of abstraction are off threefold on average, which passed. Its 12 other rates are off twentyfold, and their changes between like cases by 106%, which missed. The worst are its only two of transition metals: Ti(NMe2)4 with NH3 is ten million times too slow, for no known reason, and Fe(CO)4 with H2, which changes spin, 20,000 times too fast. Its 20 activation energies are off by 7 kJ/mol (42%), which missed. In that order CCSD(T), which lacks that Ti case, is off by 6%, 16%, elevenfold, eightfold and 21%. Four more cases have no calculated rate. Nearly all the rates are of silanes and germanes, and none is of Mo, W, Ru, Rh or Ir, nor of an exchange between centres, a silylation, an addition to an oxo or a transfer of O.", "In 47 random cases with a rate, most of them small, a separate search from other random starts gave one over ten times higher in 1 (2%), by 300,000 times, and over ten times lower in 2.", "DFT refines only the potential's lowest saddle for a stage, unless that fails. "], "molecules": {"Pt(MeCp)(CH3)3": {"spin": "singlet", "reacting_bonds": ["Pt–C 2.31 Å, order 0.29; summed over that group's 5 donor atoms, 1.36"], "charges_e": ["Pt +0.49"], "dipole_D": 1.75, "symmetry_number": 1}, "SiH4": {"spin": "singlet", "reacting_bonds": ["H–Si 1.48 Å, order 0.96"], "dipole_D": 0.0, "symmetry_number": 12}, "Pt(SiH3)(CH3)3": {"spin": "singlet", "reacting_bonds": ["Pt–Si 2.28 Å, order 0.93"], "charges_e": ["Pt +0.38"], "dipole_D": 1.24, "symmetry_number": 1}, "MeCpH": {"spin": "singlet", "reacting_bonds": ["H–C 1.11 Å, order 0.92"], "dipole_D": 0.74, "symmetry_number": 1}}, "reaction_enthalpy_at_298_K_kJ_mol": {"ωB97M-V": 79.5, "PW6B95-D3(BJ)": 76.8, "PBE0-D3(BJ)": 70.4, "r²SCAN-D4": 73.4, "range": "9.1 kJ/mol, 12% of their mean size", "signs": "agree"}, "of_which_zero_point_kJ_mol": 4.2, "reaction_entropy_at_298_K_J_mol_K": 56.6, "ωB97M-V_reaction_free_energy_at_1_bar_kJ_mol": {"100 °C": 58.2, "200 °C": 52.2, "300 °C": 46.2, "400 °C": 40.2}, "paths": [{"whole_spin": "singlet", "tries": 152, "path": "The lowest found. A lower one may exist.", "stages": [{"saddle_between": "the reactants' complex and the products' complex, by descents on the potential, whose saddle is like this one", "imaginary_mode_cm-1": "1091i", "enthalpy_over_the_free_reactants_at_298_K_kJ_mol": {"ωB97M-V": 144.5, "PW6B95-D3(BJ)": 136.1, "PBE0-D3(BJ)": 116.5, "r²SCAN-D4": 112.4, "range": "32.1 kJ/mol, 25% of their mean size", "signs": "agree"}, "of_which_zero_point_kJ_mol": 3.6, "entropy_at_298_K_J_mol_K": -158.8, "parting": ["Pt–C 2.22 Å, order 0.40; summed over that group's 5 donor atoms, 0.88", "H–Si 2.06 Å, order 0.28"], "forming": ["Pt–Si 2.44 Å, order 0.63", "H–C 1.57 Å, order 0.36"], "other_bonds_between_the_two": ["Pt–H 1.75 Å, order 0.31", "C–Si 4.52 Å, order 0.13"], "charge_on_the_first_reactants_atoms_e": 0.1, "structure_Å": "Pt 0.00 0.00 0.00; C 1.69 -1.00 -0.77; H 1.41 -2.01 -1.12; H 2.46 -1.11 0.01; H 2.14 -0.46 -1.61; C 1.06 1.74 -0.24; H 1.51 1.93 0.74; H 1.85 1.63 -0.99; H 0.41 2.58 -0.52; C -0.45 0.37 -1.98; H -1.02 1.30 -2.13; H 0.47 0.42 -2.59; H -1.05 -0.49 -2.29; C -2.23 0.05 4.00; H -1.84 -0.30 4.97; H -1.99 1.12 3.91; H -3.33 -0.05 4.02; C -1.64 -0.74 2.87; C -0.24 -0.72 2.49; H 0.58 -0.38 3.14; C -0.06 -1.71 1.42; H 0.85 -2.26 1.22; C -1.36 -2.02 0.97; H -1.60 -2.74 0.18; C -2.31 -1.47 1.91; H -3.39 -1.58 1.84; Si -2.10 1.22 0.29; H -1.87 2.57 -0.31; H -3.12 0.55 -0.54; H -0.65 0.47 1.55; H -2.74 1.49 1.61"}], "lowest_complexes_found": [{"what": "the products' complex", "enthalpy_over_the_free_reactants_at_298_K_kJ_mol": {"ωB97M-V": -18.8, "PW6B95-D3(BJ)": -14.2, "PBE0-D3(BJ)": -26.1, "r²SCAN-D4": -22.1, "range": "11.9 kJ/mol, 59% of their mean size", "signs": "agree"}, "entropy_at_298_K_J_mol_K": -156.1, "parting": ["Pt–C 2.30 Å, order 0.38; summed over that group's 5 donor atoms, 0.77", "H–Si 4.46 Å, order 0.00"], "forming": ["Pt–Si 2.31 Å, order 0.80", "H–C 1.10 Å, order 0.92"], "other_bonds_between_the_two": ["C–Si 2.25 Å, order 0.52"], "charge_on_the_first_reactants_atoms_e": 0.01}]}], "rates": {"°C": [100, 200, 300, 400], "log10_rate_constant_cm3_per_molecule_and_s": {"ωB97M-V": [-34.5, -30.2, -27.3, -25.2], "PW6B95-D3(BJ)": [-33.4, -29.3, -26.5, -24.5], "PBE0-D3(BJ)": [-30.6, -27.1, -24.7, -23.0], "r²SCAN-D4": [-30.1, -26.6, -24.3, -22.7], "range": [4.4, 3.6, 3.0, 2.5]}, "ωB97M-V_log10_chance_per_collision": [-25.2, -20.8, -18.0, -15.9], "ωB97M-V_limited_at_300_°C_by": "a saddle", "ωB97M-V_tunnelling_factor_at_the_highest_saddle": [2.3, 1.7, 1.4, 1.3]}, "doubts": ["Some of these results are doubtful; see the notes after them."], "notes_on_the_results": {"doubts": ["In ωB97X-D3(BJ) Pt(SiH3)(CH3)3 has a singlet form at least 81 kJ/mol lower, in which a new C–Si bond has formed, so it may not last."]}, "run_times": ["search over shapes, conformers and spins, with the learned potential OrbMol-v2 (26 atoms): 144 s on 16 vCPUs (AMD EPYC).", "ωB97X-D3(BJ) relaxations and vibrations, and single points in four functionals, in PySCF, 2 runs (17 to 26 atoms): 1,433 to 2,424 s each on 8 vCPUs (AMD EPYC, Intel Xeon).", "search over shapes, conformers and spins, with the learned potential OrbMol-v2, 3 runs (5 to 17 atoms): 13 to 45 s each on 4 vCPUs (AMD EPYC, Intel Xeon).", "ωB97X-D3(BJ) relaxations and vibrations, and single points in four functionals, in PySCF, 2 runs (5 to 14 atoms): 24 to 354 s each on 4 vCPUs (AMD EPYC).", "search for a reaction's path, with the learned potential OrbMol-v2, 2 runs (31 atoms): 1,430 to 1,730 s each on 16 vCPUs (AMD EPYC).", "ωB97X-D3(BJ) saddle search and vibrations, and single points in four functionals, in PySCF (31 atoms): 2,702 s on 16 vCPUs (AMD EPYC).", "ωB97X-D3(BJ) relaxation of a complex, its vibrations, and single points in four functionals, in PySCF (31 atoms): 3,404 s on 16 vCPUs (AMD EPYC)."]}